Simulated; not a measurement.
{"series": "Adsorption of the compounds MMe3 on amorphous HfO₂ with 6.7 OH per nm², beyond DFT", "what_changes": "the central atom M", "about": "These values are gathered from the members' own records, and the series may have further members that aren't given here. A pair of members is compared in the methods that have both. The methods disagree on it if two put it in opposite orders, each by more than any stated margin, and it's otherwise too close to tell if one is within that margin. Signs are counted likewise. A percentage is null where the mean size is within the margin. Agreement between methods doesn't show that they're right.", "quantities": [{"quantity": "adsorption energy, in eV", "methods_and_checks": ["Plane-wave PAW DFT, with one adsorbate in a periodic slab's cell. A learned potential proposed the poses, r²SCAN+rVV10 relaxed the best, and the other functionals took its lowest structure, which they relaxed again on metals and left as it was elsewhere, so another form may be lower in them. Each value is for the lowest structure found in which the adsorbate stays whole, counted from the clean slab and the free adsorbate, and is negative for binding. A member that reacted in every start, or in effect in its lowest structure, is missing. Reactions weren't searched for and no barrier was calculated, so a member with no remark on a lower product may be only metastable too. Members can also differ in their cell, as each one's coverage shows, and unlike surfaces in their slab's thickness and in how fully they're ended. The methods beyond DFT are single points on r²SCAN+rVV10's structures. The RPA takes the whole slab and PBEsol's orbitals, and rSE adds renormalised single excitations. A CCSD(T)-corrected value is RPA+rSE's on the slab, or failing that r²SCAN+rVV10's, plus CCSD(T)'s difference from it on a capped cluster."], "members": [{"member": "AlMe3", "note": "0.8 per nm²; Al bonded to the surface's O at 1.81 Å, with 1 Hf–O bond of the slab opened; counted from the monomer, though its vapour can be largely dimers; in r²SCAN+rVV10 its class is unchecked against measurements; in RPA+rSE its class is unchecked against measurements", "RPA+rSE": -1.64, "RPA": -1.46, "r²SCAN+rVV10": -1.72, "rev-vdW-DF2": -1.45, "RPBE-D3": -1.35, "HSE06-D3": -1.69, "ωB97M-V": -1.65}, {"member": "GaMe3", "note": "0.8 per nm²; Ga bonded to the surface's O at 2.05 Å; in r²SCAN+rVV10 its class is unchecked against measurements; in RPA+rSE its class is unchecked against measurements", "RPA+rSE": -1.09, "RPA": -0.95, "r²SCAN+rVV10": -1.17, "rev-vdW-DF2": -0.88, "RPBE-D3": -0.88, "HSE06-D3": -1.23, "ωB97M-V": -1.12}, {"member": "InMe3", "note": "0.8 per nm²; In bonded to the surface's O at 2.35 Å; in r²SCAN+rVV10 its class is unchecked against measurements; in RPA+rSE its class is unchecked against measurements", "RPA+rSE": -1.14, "RPA": -0.96, "r²SCAN+rVV10": -1.22, "rev-vdW-DF2": -0.93, "RPBE-D3": -0.98, "HSE06-D3": -1.34, "ωB97M-V": -1.24}], "agreement": {"margin": 0.05, "all methods": {"on_each_member's_sign": {"agree": 3, "disagree": 0}, "on_each_pair's_order": {"agree": 2, "disagree": 0, "too_close_to_tell": 1}}, "RPA against RPA+rSE": {"on_each_member's_sign": {"agree": 3, "disagree": 0}, "on_each_pair's_order": {"agree": 2, "disagree": 0, "too_close_to_tell": 1}, "mean_difference": 0.167, "mean_absolute_difference_as_percent_of_the_mean_size": 12.9, "mean_absolute_difference_in_changes_between_members_as_percent_of_their_mean_size": 7.3}, "r²SCAN+rVV10 against RPA+rSE": {"on_each_member's_sign": {"agree": 3, "disagree": 0}, "on_each_pair's_order": {"agree": 2, "disagree": 0, "too_close_to_tell": 1}, "mean_difference": -0.08, "mean_absolute_difference_as_percent_of_the_mean_size": 6.2, "mean_absolute_difference_in_changes_between_members_as_percent_of_their_mean_size": 0.0}, "rev-vdW-DF2 against RPA+rSE": {"on_each_member's_sign": {"agree": 3, "disagree": 0}, "on_each_pair's_order": {"agree": 2, "disagree": 0, "too_close_to_tell": 1}, "mean_difference": 0.203, "mean_absolute_difference_as_percent_of_the_mean_size": 15.8, "mean_absolute_difference_in_changes_between_members_as_percent_of_their_mean_size": 3.6}, "RPBE-D3 against RPA+rSE": {"on_each_member's_sign": {"agree": 3, "disagree": 0}, "on_each_pair's_order": {"agree": 2, "disagree": 0, "too_close_to_tell": 1}, "mean_difference": 0.22, "mean_absolute_difference_as_percent_of_the_mean_size": 17.1, "mean_absolute_difference_in_changes_between_members_as_percent_of_their_mean_size": 23.6}, "HSE06-D3 against RPA+rSE": {"on_each_member's_sign": {"agree": 3, "disagree": 0}, "on_each_pair's_order": {"agree": 2, "disagree": 0, "too_close_to_tell": 1}, "mean_difference": -0.13, "mean_absolute_difference_as_percent_of_the_mean_size": 10.1, "mean_absolute_difference_in_changes_between_members_as_percent_of_their_mean_size": 27.3}, "ωB97M-V against RPA+rSE": {"on_each_member's_sign": {"agree": 3, "disagree": 0}, "on_each_pair's_order": {"agree": 2, "disagree": 0, "too_close_to_tell": 1}, "mean_difference": -0.0467, "mean_absolute_difference_as_percent_of_the_mean_size": 3.6, "mean_absolute_difference_in_changes_between_members_as_percent_of_their_mean_size": 16.4}}}]}